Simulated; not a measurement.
{"subject": "Diffusion of Ag along the Σ3 (111)[1-10] symmetric tilt boundary of Mo (bcc)", "series": ["Solutes and the host's own atoms diffusing along the Σ3 (111)[1-10] symmetric tilt boundary of Mo (bcc), in which the moving element changes", "Diffusion of Ag along grain boundaries of Mo (bcc), in which the boundary changes", "Diffusion of Ag along the Σ3 (111)[1-10] symmetric tilt boundary of metals, in which the host changes"], "method": "Plane-wave PAW r²SCAN, at a cutoff of 450 eV, with no spin–orbit coupling, zero-point energy, tunnelling or entropy. The periodic cell has 120 sites and one defect, 8.9 Å from its images. Its size is fixed, as are the atoms at its second boundary, 13.9 Å away. The perfect crystal's cell has 128 sites, and meshes that are about as dense. A learned potential proposed the defect's forms and the hops between them, some of several atoms at once, within about 4.5 Å of the boundary. An optimiser of ours then relaxed on r²SCAN's forces the forms that might be lowest, and the forms and saddles of the lowest routes, aiming at 0.03 eV/Å, on 6 k-points and with a Gaussian smearing of 0.25 eV. Those runs had no spin. Hops in which atoms pass from site to site in a ring round the cell were left out. Each relaxed hop was traced from end to end, in steps that move no atom by more than about 1 Å, so a short one may have no points but its ends and its top. No frequencies were calculated. Each energy is a single point on 30 k-points, with a search for lower electronic states, extrapolated from a smearing of 0.15 eV. There the program solves a few k-points and interpolates to the rest, and the search's trials take a coarser mesh. The other methods are such single points on r²SCAN's deciding structures, on 30 k-points, scaled to their own volume of Mo: PBEsol (330 eV, lengths × 0.9932) and RPBE (330 eV, lengths × 1.008). Lengths, charges and moments are r²SCAN's. A route is a chain of hops that carries Ag on without end, at least partly along the named direction, and its migration barrier is its highest point over that defect's lowest form. A guest and its vacancy or extra atom travel together, within about half the cell's width, so routes on which they part are left out. Each activation energy counts from the lowest state in its own cell, so where the boundary binds the mover it can have a higher one than the crystal and still carry more. An activation energy adds the cost of forming that defect from the lowest state of Ag in the same cell, with the host's atoms taken from or given to the perfect crystal.", "known_errors": "In random cases without a gap, a second search, twice as hard and on another potential, changed the easiest direction's value by 0.03 eV on average (2% of the mean value), and by over 0.1 eV in 4 of 32, and the other direction's by 0.02 eV on average (1% of the mean value), and by over 0.1 eV in 3 of 32. In tests, mostly of metals' grain boundaries, a new search in a cell of about twice the area changed the easiest direction's value by 0.15 eV on average (8% of the mean value), and by over 0.1 eV in 7 of 12, and the other direction's by 0.13 eV on average (6% of the mean value), and by over 0.1 eV in 3 of 11. One ordered boundary or interface at 0 K isn't a real one, which is more disordered and has many routes.", "lab_check": "This sort missed its lab check, of activation energies in metals. Differences between guests in one metal were off by 0.41 eV, or 148% of their measured size. Differences between metals' self-diffusion were off by 0.50 eV, or 54% of their measured size. Most guests' measurements are of the triple product, which includes segregation, and were compared with the route's top over the guest in the perfect crystal. The median of three of our higher-energy boundaries stood for a polycrystal. Each was taken in its easiest direction, though a real polycrystal needs the harder ones too.", "clean_boundary": {"method": "r²SCAN", "crystal": "bcc", "sigma": 3, "disorientation_deg": 60.0, "energy_J_m2": 2.026, "excess_volume_A": 0.26, "work_of_separation_J_m2": 4.41, "roomiest_hole_radius_A": 2.1, "roomiest_hole_radius_in_the_bulk_A": 1.76, "repeat_in_coincidence_cells": 1, "found_by": "A search of 2,861 trials on interatomic potentials, ranked by the learned PET-MAD, varied the grains' slide, the boundary's number of atoms and its repeat, at the crystal's composition. r²SCAN relaxed the lowest candidates, and this is the lowest of those that ended soundly, or the simplest that ties with it. Another form lies within 3% of its energy."}, "in_the_perfect_crystal": [{"defect": "Ag on a site", "searched": {"PET-MAD": {"starts": 5, "forms": 1}, "r²SCAN": {"forms": 1}}, "forms": [{"form": "A", "Ag": {"neighbours_A": {"Mo": [2.79, 2.79, 2.79, 2.79, 2.79, 2.79, 2.79, 2.79, 3.11, 3.11, 3.11, 3.11, 3.11, 3.12]}, "next_atom_beyond_those_A": 4.46, "Voronoi_volume_A3": 16.3, "from_the_nearest_Mo_site_A": 0.0, "Bader_charge_e": -0.61}, "over_the_lowest_form_eV": {"r²SCAN": 0.0}}], "lowest_form_over_the_lowest_state_of_Ag_here_eV": {"r²SCAN": 0.0, "PBEsol": 0.0, "RPBE": 0.0}}, {"defect": "Ag in place of Mo, with one Mo vacancy", "searched": {"PET-MAD": {"starts": 25, "forms": 6, "paths": 12}, "r²SCAN": {"forms": 2, "paths": 2}}, "forms": [{"form": "A", "Ag": {"neighbours_A": {"Mo": [2.73, 2.74, 2.74, 2.84, 2.84, 2.84, 2.98, 2.98, 2.98, 2.99, 3.27, 3.27, 3.27]}, "next_atom_beyond_those_A": 4.24, "Voronoi_volume_A3": 18.1, "from_the_nearest_Mo_site_A": 0.25, "Bader_charge_e": -0.57}, "emptiest_Mo_site_before_it_was_emptied": {"neighbours_A": {"Mo": [2.73, 2.73, 2.73, 2.73, 2.73, 2.73, 2.73, 2.73, 3.15, 3.15, 3.15, 3.15, 3.15, 3.15]}, "next_atom_beyond_those_A": 4.46, "Voronoi_volume_A3": 15.6}, "nearest_atom_to_that_site_now_A": 2.48, "Ag_to_that_A": 2.48, "over_the_lowest_form_eV": {"r²SCAN": 0.0}}, {"form": "B", "Ag": {"neighbours_A": {"Mo": [2.79, 2.79, 2.79, 2.79, 2.79, 2.79, 2.8, 2.8, 3.1, 3.1, 3.1, 3.11, 3.13, 3.13]}, "next_atom_beyond_those_A": 4.44, "Voronoi_volume_A3": 16.3, "from_the_nearest_Mo_site_A": 0.02, "Bader_charge_e": -0.6}, "emptiest_Mo_site_before_it_was_emptied": {"neighbours_A": {"Mo": [2.73, 2.73, 2.73, 2.73, 2.73, 2.73, 2.73, 2.73, 3.15, 3.15, 3.15, 3.15, 3.15, 3.15]}, "next_atom_beyond_those_A": 4.46, "Voronoi_volume_A3": 15.6}, "nearest_atom_to_that_site_now_A": 2.68, "Ag_to_that_A": 4.44, "over_the_lowest_form_eV": {"r²SCAN": 0.53}}], "lowest_form_over_the_lowest_state_of_Ag_here_eV": {"r²SCAN": 2.56, "PBEsol": 2.5, "RPBE": 2.28}, "main_hops": [{"hop": 1, "between_forms": ["A", "A"], "atoms_that_move_A": [["Ag", 2.23]], "Ag_at_the_top": {"neighbours_A": {"Mo": [2.7, 2.7, 2.7, 2.7, 2.7, 2.7]}, "next_atom_beyond_those_A": 3.37, "Voronoi_volume_A3": 19.8, "Bader_charge_e": -0.46}, "top_over_its_two_ends_eV": {"r²SCAN": [0.61, 0.61]}, "top_over_the_lowest_form_eV": {"r²SCAN": 0.61}}, {"hop": 2, "between_forms": ["A", "B"], "atoms_that_move_A": [["Mo", 2.67]], "Mo_at_the_top": {"neighbours_A": {"Mo": [2.64, 2.64, 2.65, 2.71, 2.71, 2.76, 3.19, 3.19], "Ag": [2.98]}, "next_atom_beyond_those_A": 3.61, "Voronoi_volume_A3": 18.9, "Bader_charge_e": 0.14}, "top_over_its_two_ends_eV": {"r²SCAN": [1.39, 0.87]}, "top_over_the_lowest_form_eV": {"r²SCAN": 1.39}}], "lowest_route_in_any_direction": {"hops_in_a_repeat": 7, "repeat_A": 2.74, "highest_hop": 2, "migration_barrier_eV": {"r²SCAN": 1.39, "PBEsol": 1.3, "RPBE": 1.25}}}, {"defect": "Ag as an interstitial, or on a site beside an interstitial Mo atom", "not_calculated": "The learned potential put this defect's forms, and any routes that it found, over 1 eV above another's."}], "at_the_boundary": [{"defect": "Ag on a site", "searched": {"PET-MAD": {"starts": 25, "forms": 10}, "r²SCAN": {"forms": 1}}, "forms": [{"form": "A", "Ag": {"height_A": 0.01, "neighbours_A": {"Mo": [2.83, 2.84, 2.87, 2.87, 2.89, 2.91, 2.98, 2.99, 3.1, 3.12, 3.19, 3.21, 3.26, 3.27]}, "next_atom_beyond_those_A": 4.45, "Voronoi_volume_A3": 18.7, "from_the_nearest_Mo_site_A": 0.01, "Bader_charge_e": -0.55}, "over_the_lowest_form_eV": {"r²SCAN": 0.0}}], "lowest_form_over_the_lowest_state_of_Ag_here_eV": {"r²SCAN": 0.0, "PBEsol": 0.0, "RPBE": 0.0}}, {"defect": "Ag in place of Mo, with one Mo vacancy", "searched": {"PET-MAD": {"starts": 261, "forms": 255, "paths": 539}, "r²SCAN": {"forms": 37, "paths": 34, "further_tops_looked_at": 45}}, "forms": [{"form": "A", "Ag": {"height_A": 2.71, "neighbours_A": {"Mo": [2.81, 2.83, 2.83, 2.83, 2.89, 2.91, 2.98, 2.98, 3.03, 3.15, 3.15, 3.21, 3.28]}, "next_atom_beyond_those_A": 4.42, "Voronoi_volume_A3": 18.5, "from_the_nearest_Mo_site_A": 0.17, "Bader_charge_e": -0.65}, "emptiest_Mo_site_before_it_was_emptied": {"height_A": 1.21, "neighbours_A": {"Mo": [2.44, 2.57, 2.66, 2.67, 2.67, 2.73, 2.87, 2.95, 3.05, 3.05, 3.05]}, "next_atom_beyond_those_A": 3.91, "Voronoi_volume_A3": 15.4}, "nearest_atom_to_that_site_now_A": 2.2, "Ag_to_that_A": 3.04, "host_atoms_well_off_their_sites": 4, "over_the_lowest_form_eV": {"r²SCAN": 0.0}}, {"form": "B", "Ag": {"height_A": 1.37, "neighbours_A": {"Mo": [2.74, 2.75, 2.77, 2.82, 2.85, 2.89, 3.04, 3.04, 3.22, 3.25, 3.36, 3.4]}, "next_atom_beyond_those_A": 3.69, "Voronoi_volume_A3": 19.1, "from_the_nearest_Mo_site_A": 0.76, "Bader_charge_e": -0.47}, "emptiest_Mo_site_before_it_was_emptied": {"height_A": 1.21, "neighbours_A": {"Mo": [2.44, 2.57, 2.66, 2.67, 2.67, 2.73, 2.87, 2.95, 3.05, 3.05, 3.05]}, "next_atom_beyond_those_A": 3.91, "Voronoi_volume_A3": 15.4}, "nearest_atom_to_that_site_now_A": 2.05, "Ag_to_that_A": 2.06, "host_atoms_well_off_their_sites": 1, "over_the_lowest_form_eV": {"r²SCAN": 0.45}}, {"form": "C", "Ag": {"height_A": 1.35, "neighbours_A": {"Mo": [2.79, 2.8, 2.8, 2.83, 2.83, 2.86, 3.09, 3.1, 3.17, 3.21, 3.28, 3.4]}, "next_atom_beyond_those_A": 3.63, "Voronoi_volume_A3": 19.2, "from_the_nearest_Mo_site_A": 0.74, "Bader_charge_e": -0.45}, "emptiest_Mo_site_before_it_was_emptied": {"height_A": 1.21, "neighbours_A": {"Mo": [2.44, 2.57, 2.66, 2.67, 2.67, 2.73, 2.87, 2.95, 3.05, 3.05, 3.05]}, "next_atom_beyond_those_A": 3.91, "Voronoi_volume_A3": 15.4}, "nearest_atom_to_that_site_now_A": 1.95, "Ag_to_that_A": 2.08, "over_the_lowest_form_eV": {"r²SCAN": 0.46}}, {"form": "D", "Ag": {"height_A": 1.37, "neighbours_A": {"Mo": [2.52, 2.53, 2.76, 2.77, 2.83, 2.84, 2.86, 2.93, 2.94, 2.96, 2.99]}, "next_atom_beyond_those_A": 4.06, "Voronoi_volume_A3": 15.9, "from_the_nearest_Mo_site_A": 0.17, "Bader_charge_e": -0.85}, "emptiest_Mo_site_before_it_was_emptied": {"height_A": 1.21, "neighbours_A": {"Mo": [2.44, 2.57, 2.66, 2.67, 2.67, 2.73, 2.87, 2.95, 3.05, 3.05, 3.05]}, "next_atom_beyond_those_A": 3.91, "Voronoi_volume_A3": 15.4}, "nearest_atom_to_that_site_now_A": 1.98, "Ag_to_that_A": 4.42, "over_the_lowest_form_eV": {"r²SCAN": 0.57}}, {"form": "E", "Ag": {"height_A": 1.41, "neighbours_A": {"Mo": [2.77, 2.79, 2.82, 2.94, 2.97, 2.98, 3.04, 3.08, 3.1, 3.21, 3.29, 3.36, 3.37]}, "next_atom_beyond_those_A": 3.48, "Voronoi_volume_A3": 19.0, "from_the_nearest_Mo_site_A": 0.51, "Bader_charge_e": -0.4}, "emptiest_Mo_site_before_it_was_emptied": {"height_A": 1.91, "neighbours_A": {"Mo": [2.66, 2.67, 2.67, 2.73, 2.74, 2.75, 2.77, 3.12, 3.18, 3.18, 3.19, 3.19, 3.31]}, "next_atom_beyond_those_A": 3.83, "Voronoi_volume_A3": 17.0}, "nearest_atom_to_that_site_now_A": 1.67, "Ag_to_that_A": 4.42, "host_atoms_well_off_their_sites": 4, "over_the_lowest_form_eV": {"r²SCAN": 0.94}}, {"form": "F", "Ag": {"height_A": 1.35, "neighbours_A": {"Mo": [2.77, 2.79, 2.82, 2.95, 2.96, 2.97, 3.06, 3.06, 3.11, 3.22, 3.29, 3.33, 3.43, 3.46]}, "next_atom_beyond_those_A": 3.51, "Voronoi_volume_A3": 19.0, "from_the_nearest_Mo_site_A": 0.64, "Bader_charge_e": -0.4}, "emptiest_Mo_site_before_it_was_emptied": {"height_A": 1.91, "neighbours_A": {"Mo": [2.66, 2.67, 2.67, 2.73, 2.74, 2.75, 2.77, 3.12, 3.18, 3.18, 3.19, 3.19, 3.31]}, "next_atom_beyond_those_A": 3.83, "Voronoi_volume_A3": 17.0}, "nearest_atom_to_that_site_now_A": 1.49, "Ag_to_that_A": 4.41, "host_atoms_well_off_their_sites": 3, "over_the_lowest_form_eV": {"r²SCAN": 0.96}}], "lowest_form_over_the_lowest_state_of_Ag_here_eV": {"r²SCAN": 0.93, "PBEsol": 0.9, "RPBE": 0.86}, "main_hops": [{"hop": 1, "between_forms": ["D", "C"], "atoms_that_move_A": [["Ag", 2.13], ["Mo", 2.07]], "Ag_at_the_top": {"height_A": 1.33, "neighbours_A": {"Mo": [2.66, 2.67, 2.67, 2.68, 2.73, 2.76, 2.78]}, "next_atom_beyond_those_A": 3.07, "Voronoi_volume_A3": 17.2, "Bader_charge_e": -0.68}, "top_over_its_two_ends_eV": {"r²SCAN": [0.45, 0.56]}, "top_over_the_lowest_form_eV": {"r²SCAN": 1.02}}, {"hop": 2, "between_forms": ["E", "F"], "atoms_that_move_A": [["Mo", 1.44], ["Mo", 1.37], ["Mo", 1.37], ["Mo", 0.94], ["Mo", 0.88]], "Mo_at_the_top": {"height_A": 1.45, "neighbours_A": {"Mo": [2.44, 2.49, 2.65, 2.81, 2.82, 2.9, 3.0, 3.0, 3.08, 3.13], "Ag": [2.76]}, "next_atom_beyond_those_A": 3.81, "Voronoi_volume_A3": 16.2, "Bader_charge_e": -0.08}, "top_over_its_two_ends_eV": {"r²SCAN": [0.44, 0.42]}, "top_over_the_lowest_form_eV": {"r²SCAN": 1.38}}], "lowest_route_along_[1-10]": {"hops_in_a_repeat": 9, "repeat_A": {"[1-10]": 2.23, "[11-2]": 3.86}, "highest_hop": 2, "migration_barrier_eV": {"r²SCAN": 1.38, "PBEsol": 1.23, "RPBE": 1.18}}, "lowest_route_along_[11-2]": {"hops_in_a_repeat": 9, "repeat_A": {"[1-10]": 2.23, "[11-2]": 3.86}, "highest_hop": 2, "migration_barrier_eV": {"r²SCAN": 1.38, "PBEsol": 1.23, "RPBE": 1.18}}}, {"defect": "Ag as an interstitial, or on a site beside an interstitial Mo atom", "searched": {"PET-MAD": {"starts": 209, "forms": 62, "paths": 1015}, "r²SCAN": {"forms": 11, "paths": 7, "further_tops_looked_at": 11}}, "forms": [{"form": "A", "Ag": {"height_A": 2.71, "neighbours_A": {"Mo": [2.7, 2.73, 2.74, 2.94, 2.94, 2.96, 2.96, 3.07, 3.07, 3.07, 3.09, 3.19, 3.21]}, "next_atom_beyond_those_A": 3.68, "Voronoi_volume_A3": 18.1, "from_the_nearest_Mo_site_A": 0.35, "Bader_charge_e": -0.53}, "Mo_atom_farthest_off_a_site": {"height_A": 0.39, "neighbours_A": {"Mo": [2.32, 2.51, 2.65, 2.67, 2.71, 2.77, 2.79, 2.87, 3.0, 3.02, 3.04]}, "next_atom_beyond_those_A": 3.39, "Voronoi_volume_A3": 14.7, "from_the_nearest_Mo_site_A": 1.55}, "Ag_to_that_A": 3.68, "host_atoms_well_off_their_sites": 4, "over_the_lowest_form_eV": {"r²SCAN": 0.0}}, {"form": "B", "Ag": {"height_A": 0.0, "neighbours_A": {"Mo": [2.71, 2.73, 2.74, 2.93, 2.95, 2.96, 2.96, 3.07, 3.07, 3.07, 3.1, 3.19, 3.2]}, "next_atom_beyond_those_A": 3.66, "Voronoi_volume_A3": 18.1, "from_the_nearest_Mo_site_A": 0.25, "Bader_charge_e": -0.53}, "Mo_atom_farthest_off_a_site": {"height_A": 0.01, "neighbours_A": {"Mo": [2.32, 2.33, 2.66, 2.67, 2.79, 2.81, 2.91, 2.92, 2.97, 2.98], "Ag": [2.71]}, "next_atom_beyond_those_A": 3.83, "Voronoi_volume_A3": 14.2, "from_the_nearest_Mo_site_A": 1.91}, "Ag_to_that_A": 2.71, "host_atoms_well_off_their_sites": 1, "over_the_lowest_form_eV": {"r²SCAN": 0.17}}, {"form": "C", "Ag": {"height_A": 2.7, "neighbours_A": {"Mo": [2.41, 2.41, 2.7, 2.71, 2.71, 2.83, 2.83, 2.86, 2.87, 2.91, 2.93]}, "next_atom_beyond_those_A": 3.85, "Voronoi_volume_A3": 14.6, "from_the_nearest_Mo_site_A": 0.79, "Bader_charge_e": -0.8}, "Mo_atom_farthest_off_a_site": {"height_A": 0.3, "neighbours_A": {"Ag": [2.41], "Mo": [2.44, 2.63, 2.64, 2.65, 2.8, 2.84, 2.85, 2.98, 2.99, 3.0]}, "next_atom_beyond_those_A": 3.54, "Voronoi_volume_A3": 14.6, "from_the_nearest_Mo_site_A": 1.64}, "Ag_to_that_A": 2.41, "host_atoms_well_off_their_sites": 4, "over_the_lowest_form_eV": {"r²SCAN": 0.43}}], "lowest_form_over_the_lowest_state_of_Ag_here_eV": {"r²SCAN": 1.08, "PBEsol": 1.07, "RPBE": 1.02}, "main_hops": [{"hop": 1, "between_forms": ["A", "C"], "atoms_that_move_A": [["Ag", 2.44], ["Mo", 2.38]], "Ag_at_the_top": {"height_A": 2.67, "neighbours_A": {"Mo": [2.51, 2.58, 2.6, 2.62, 2.62, 2.77, 2.77, 3.02, 3.15]}, "next_atom_beyond_those_A": 3.41, "Voronoi_volume_A3": 16.8, "Bader_charge_e": -0.67}, "top_over_its_two_ends_eV": {"r²SCAN": [1.31, 0.88]}, "top_over_the_lowest_form_eV": {"r²SCAN": 1.31}}, {"hop": 2, "between_forms": ["A", "C"], "atoms_that_move_A": [["Ag", 2.47], ["Mo", 2.39]], "Ag_at_the_top": {"height_A": 2.74, "neighbours_A": {"Mo": [2.51, 2.58, 2.6, 2.62, 2.62, 2.76, 2.78, 3.03, 3.13]}, "next_atom_beyond_those_A": 3.41, "Voronoi_volume_A3": 16.8, "Bader_charge_e": -0.67}, "top_over_its_two_ends_eV": {"r²SCAN": [1.31, 0.89]}, "top_over_the_lowest_form_eV": {"r²SCAN": 1.31}}], "lowest_route_along_[1-10]": {"hops_in_a_repeat": 2, "repeat_A": {"[1-10]": 2.23, "[11-2]": 3.86}, "highest_hop": 2, "migration_barrier_eV": {"r²SCAN": 1.31, "PBEsol": 1.35, "RPBE": 1.29}}, "lowest_route_along_[11-2]": {"hops_in_a_repeat": 2, "repeat_A": {"[1-10]": 2.23, "[11-2]": 3.86}, "highest_hop": 2, "migration_barrier_eV": {"r²SCAN": 1.31, "PBEsol": 1.35, "RPBE": 1.29}}}], "result": {"in the perfect crystal": {"carried_in_r²SCAN_by": "Ag in place of Mo, with one Mo vacancy", "activation_energy_eV": {"r²SCAN": 3.96, "PBEsol": 3.79, "RPBE": 3.53}}, "along [1-10]": {"carried_in_r²SCAN_by": "Ag in place of Mo, with one Mo vacancy", "activation_energy_eV": {"r²SCAN": 2.31, "PBEsol": 2.13, "RPBE": 2.04}}, "along [11-2]": {"carried_in_r²SCAN_by": "Ag in place of Mo, with one Mo vacancy", "activation_energy_eV": {"r²SCAN": 2.31, "PBEsol": 2.13, "RPBE": 2.04}}, "segregation_energy_eV_negative_if_bound": {"r²SCAN": -1.31, "PBEsol": -1.16, "RPBE": -1.21}, "easiest_top_over_the_lowest_state_in_the_perfect_crystal_eV": {"r²SCAN": 1.0, "PBEsol": 0.97, "RPBE": 0.83}, "easiest_direction_less_the_perfect_crystal_eV": {"r²SCAN": -1.65, "PBEsol": -1.66, "RPBE": -1.49}, "agreement": "The methods agree on the sign. In r²SCAN, PBEsol and RPBE the activation energy is lower along the boundary. They span 0.17 eV, or 10% of the largest.", "with_the_segregation_energy_counted": {"about": "That difference plus the segregation energy is the change in the activation energy of the flux of Ag, while it's dilute and in equilibrium with the perfect crystal. A strongly bound one soon fills its sites, and then gains less.", "easiest_direction_less_the_perfect_crystal_eV": {"r²SCAN": -2.96, "PBEsol": -2.82, "RPBE": -2.69}, "agreement": "The methods agree on the sign. In r²SCAN, PBEsol and RPBE that flux has a lower activation energy along the boundary. They span 0.27 eV, or 9% of the largest."}, "log10_rates": {"about": "The common logarithm of (kT/h) exp(−E/kT), per second, with that activation energy as E. The prefactor is assumed, and entropies and correlation are left out, so it may be off by a few powers of ten.", "at_100_C": {"easiest direction": {"r²SCAN": -18.3, "PBEsol": -15.9, "RPBE": -14.7, "spread": 3.6}, "perfect crystal": {"r²SCAN": -40.6, "PBEsol": -38.3, "RPBE": -34.8, "spread": 5.8}}, "at_400_C": {"easiest direction": {"r²SCAN": -4.1, "PBEsol": -2.8, "RPBE": -2.1, "spread": 2.0}, "perfect crystal": {"r²SCAN": -16.5, "PBEsol": -15.2, "RPBE": -13.3, "spread": 3.2}}}}, "structures": {"of": "Ag in place of Mo, with one Mo vacancy, at the boundary, relaxed in r²SCAN", "cell_A": [[8.9117, 0.0, 0.0], [4.4559, 7.7178, 0.0], [0.0, 0.0, 27.8113]], "boundary_at_z_A": 13.91, "symbols": "Mo Mo Mo Mo Mo Mo Mo Mo Mo Mo Mo Mo Mo Mo Mo Mo Mo Mo Mo Mo Mo Mo Mo Mo Mo Mo Mo Mo Mo Mo Mo Mo Mo Mo Mo Mo Mo Mo Mo Mo Mo Mo Mo Mo Mo Mo Mo Mo Mo Mo Mo Mo Mo Mo Mo Mo Mo Mo Mo Mo Mo Mo Mo Mo Mo Mo Mo Mo Mo Mo Mo Mo Mo Mo Mo Mo Mo Mo Mo Mo Mo Mo Mo Mo Mo Mo Mo Mo Mo Mo Mo Mo Mo Mo Mo Mo Mo Mo Mo Mo Mo Mo Mo Mo Mo Mo Mo Mo Mo Mo Mo Mo Mo Mo Mo Mo Mo Mo Ag", "lowest_form_A": [[3.34, 1.93, 0.01], [1.06, 0.78, 1.22], [5.52, 3.34, 1.92], [5.62, 3.09, 25.91], [1.17, 0.51, 26.6], [5.57, 5.79, 0.01], [3.29, 4.64, 1.22], [7.74, 7.2, 1.92], [7.85, 6.95, 25.91], [3.4, 4.37, 26.6], [7.8, 1.93, 0.01], [5.51, 0.78, 1.22], [9.97, 3.34, 1.92], [10.08, 3.09, 25.91], [5.63, 0.51, 26.6], [10.03, 5.79, 0.01], [7.74, 4.64, 1.22], [12.2, 7.2, 1.92], [12.31, 6.95, 25.91], [7.85, 4.37, 26.6], [3.28, 2.06, 2.87], [1.06, 0.77, 3.8], [5.51, 3.34, 4.7], [3.29, 2.05, 5.62], [1.05, 0.77, 6.54], [5.51, 3.34, 7.49], [3.31, 2.05, 8.38], [1.02, 0.77, 9.26], [5.43, 3.35, 10.39], [3.3, 1.95, 11.14], [1.17, 0.56, 13.04], [3.44, 1.85, 13.95], [5.62, 3.12, 14.88], [1.18, 0.54, 15.78], [3.4, 1.82, 16.72], [5.63, 3.11, 17.62], [1.17, 0.53, 18.55], [3.4, 1.82, 19.46], [5.63, 3.1, 20.37], [1.17, 0.52, 21.28], [3.4, 1.8, 22.21], [5.63, 3.09, 23.12], [1.17, 0.52, 24.02], [3.4, 1.8, 24.95], [5.51, 5.92, 2.87], [3.29, 4.62, 3.8], [7.74, 7.2, 4.71], [5.52, 5.9, 5.62], [3.29, 4.62, 6.54], [7.74, 7.19, 7.44], [5.53, 5.88, 8.38], [3.32, 4.59, 9.33], [5.55, 5.86, 11.14], [3.52, 4.34, 12.93], [7.72, 7.21, 10.01], [5.63, 5.65, 13.95], [7.85, 6.98, 14.92], [3.41, 4.39, 15.8], [5.63, 5.68, 16.71], [7.85, 6.96, 17.64], [3.4, 4.39, 18.54], [5.63, 5.67, 19.46], [7.86, 6.96, 20.37], [3.4, 4.38, 21.29], [5.63, 5.66, 22.21], [7.85, 6.95, 23.13], [3.4, 4.38, 24.02], [5.63, 5.65, 24.96], [7.74, 2.06, 2.87], [5.52, 0.77, 3.8], [9.97, 3.34, 4.7], [7.73, 2.06, 5.61], [5.52, 0.78, 6.54], [9.98, 3.35, 7.42], [7.72, 2.06, 8.37], [5.52, 0.79, 9.32], [10.0, 3.36, 9.97], [7.81, -0.76, 12.4], [3.42, -0.75, 12.41], [10.07, 3.18, 12.43], [7.82, 1.85, 14.01], [10.09, 3.13, 14.93], [5.63, 0.54, 15.79], [7.86, 1.82, 16.73], [10.08, 3.11, 17.64], [5.63, 0.53, 18.55], [7.85, 1.82, 19.46], [10.09, 3.1, 20.37], [5.63, 0.52, 21.29], [7.86, 1.8, 22.21], [10.08, 3.09, 23.13], [5.62, 0.52, 24.02], [7.86, 1.8, 24.95], [9.97, 5.92, 2.87], [7.74, 4.62, 3.8], [12.2, 7.2, 4.7], [9.96, 5.92, 5.61], [7.73, 4.61, 6.54], [12.19, 7.17, 7.41], [9.94, 5.92, 8.35], [7.7, 4.59, 9.35], [12.18, 7.14, 9.94], [10.0, 5.82, 11.16], [7.74, 4.35, 12.97], [10.08, 8.42, 12.93], [10.08, 5.69, 14.0], [12.3, 6.96, 14.92], [7.85, 4.39, 15.79], [10.08, 5.68, 16.71], [12.31, 6.96, 17.64], [7.86, 4.39, 18.55], [10.08, 5.68, 19.46], [12.31, 6.96, 20.37], [7.86, 4.38, 21.29], [10.08, 5.66, 22.21], [12.31, 6.95, 23.12], [7.85, 4.38, 24.02], [10.08, 5.66, 24.96], [7.76, 1.96, 11.2]], "top_of_the_easiest_route_A": [[3.34, 1.93, 0.01], [1.06, 0.78, 1.22], [5.52, 3.34, 1.92], [5.62, 3.09, 25.91], [1.17, 0.51, 26.6], [5.57, 5.79, 0.01], [3.29, 4.64, 1.22], [7.74, 7.2, 1.92], [7.85, 6.95, 25.91], [3.4, 4.37, 26.6], [7.8, 1.93, 0.01], [5.51, 0.78, 1.22], [9.97, 3.34, 1.92], [10.08, 3.09, 25.91], [5.63, 0.51, 26.6], [10.03, 5.79, 0.01], [7.74, 4.64, 1.22], [12.2, 7.2, 1.92], [12.31, 6.95, 25.91], [7.85, 4.37, 26.6], [3.29, 2.07, 2.87], [1.06, 0.77, 3.8], [5.52, 3.35, 4.71], [3.3, 2.07, 5.62], [1.07, 0.78, 6.54], [5.53, 3.36, 7.48], [3.33, 2.09, 8.38], [1.07, 0.77, 9.24], [5.59, 3.31, 10.29], [3.31, 1.97, 11.18], [4.18, 4.0, 12.63], [3.35, 1.78, 13.96], [5.59, 3.05, 14.9], [1.14, 0.51, 15.82], [3.38, 1.8, 16.72], [5.6, 3.09, 17.63], [1.15, 0.51, 18.54], [3.38, 1.8, 19.44], [5.61, 3.08, 20.37], [1.16, 0.51, 21.28], [3.39, 1.79, 22.21], [5.62, 3.08, 23.12], [1.16, 0.52, 24.02], [3.4, 1.79, 24.95], [5.52, 5.92, 2.87], [3.29, 4.63, 3.8], [7.75, 7.21, 4.7], [5.52, 5.92, 5.62], [3.3, 4.63, 6.56], [7.75, 7.2, 7.43], [5.52, 5.89, 8.39], [3.32, 4.62, 9.37], [7.75, 7.24, 10.02], [5.54, 5.86, 11.16], [1.23, 3.41, 12.47], [7.85, 6.92, 12.44], [5.59, 5.71, 13.96], [7.82, 6.96, 14.94], [3.38, 4.36, 15.76], [5.6, 5.65, 16.72], [7.83, 6.94, 17.63], [3.38, 4.37, 18.53], [5.6, 5.65, 19.45], [7.84, 6.95, 20.36], [3.39, 4.37, 21.28], [5.62, 5.65, 22.21], [7.85, 6.94, 23.12], [3.39, 4.38, 24.02], [5.62, 5.65, 24.95], [7.74, 2.06, 2.87], [5.52, 0.77, 3.8], [9.98, 3.35, 4.71], [7.74, 2.06, 5.62], [5.52, 0.78, 6.54], [9.98, 3.35, 7.44], [7.74, 2.08, 8.36], [5.53, 0.79, 9.28], [9.96, 3.32, 10.04], [7.8, 1.98, 11.15], [5.65, 1.17, 12.5], [7.66, 4.3, 12.94], [7.8, 1.84, 13.91], [10.03, 3.07, 14.95], [5.6, 0.51, 15.79], [7.83, 1.8, 16.72], [10.06, 3.1, 17.63], [5.61, 0.51, 18.53], [7.83, 1.8, 19.45], [10.07, 3.08, 20.36], [5.61, 0.51, 21.28], [7.84, 1.8, 22.21], [10.07, 3.08, 23.12], [5.62, 0.51, 24.02], [7.85, 1.79, 24.95], [9.97, 5.92, 2.87], [7.75, 4.63, 3.8], [12.2, 7.21, 4.71], [9.98, 5.92, 5.61], [7.75, 4.64, 6.55], [12.21, 7.19, 7.44], [9.99, 5.92, 8.4], [7.75, 4.64, 9.31], [12.22, 7.26, 10.05], [9.99, 5.94, 11.23], [12.16, 6.85, 12.46], [10.06, 5.73, 13.96], [12.29, 6.98, 14.94], [7.81, 4.38, 15.78], [10.07, 5.66, 16.69], [12.28, 6.94, 17.63], [7.84, 4.37, 18.54], [10.06, 5.66, 19.45], [12.29, 6.94, 20.37], [7.84, 4.37, 21.28], [10.07, 5.65, 22.2], [12.3, 6.94, 23.12], [7.85, 4.38, 24.02], [10.08, 5.65, 24.96], [1.09, 0.66, 12.58]]}, "run_times": ["search for forms and paths on the learned potential PET-MAD, 41 runs (119 to 129 atoms): 2 to 4,247 s each on 8 vCPUs (AMD EPYC, AMD EPYC 9755, Intel Xeon).", "search for forms and paths on the learned potential PET-MAD, 3 runs (119 to 121 atoms): 66 to 3,796 s each on 16 vCPUs (AMD EPYC, AMD EPYC 9755).", "force constants on the learned potential PET-MAD, from which DFT's optimiser starts, 32 runs (119 to 121 atoms): 26 to 190 s each on 8 vCPUs (AMD EPYC, AMD EPYC 9755, Intel Xeon).", "r²SCAN relaxations of forms, paths and saddles in the DFT code, 42 runs (119 to 121 atoms): 12 to 236 s each on one H100.", "r²SCAN single point, with a search for lower electronic states, in the DFT code, 22 runs (119 to 128 atoms): 32 to 54 s each on one H100.", "PBEsol stresses of the perfect crystal, for its lattice, in the DFT code (1 atoms): 5 s on 16 vCPUs (AMD EPYC).", "PBEsol single point, with a search for lower electronic states, in the DFT code, 11 runs (119 to 128 atoms): 20 to 27 s each on one H100.", "RPBE stresses of the perfect crystal, for its lattice, in the DFT code (1 atoms): 4 s on 16 vCPUs (AMD EPYC).", "RPBE single point, with a search for lower electronic states, in the DFT code, 11 runs (119 to 128 atoms): 16 to 27 s each on one H100.", "r²SCAN single point, with a search for lower electronic states, in the DFT code, 2 runs (120 to 128 atoms): 265 to 537 s each on 16 vCPUs (AMD EPYC).", "r²SCAN relaxations of forms, paths and saddles in the DFT code, 5 runs (127 to 128 atoms): 434 to 1,619 s each on 8 vCPUs (AMD EPYC 9755).", "PBEsol single point, with a search for lower electronic states, in the DFT code (128 atoms): 200 s on 16 vCPUs (AMD EPYC).", "RPBE single point, with a search for lower electronic states, in the DFT code (128 atoms): 136 s on 16 vCPUs (AMD EPYC)."]}